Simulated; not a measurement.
{"series": "Adsorption of Ru(EtCp)2 on fluorinated crystalline oxides", "what_changes": "the oxide", "about": "These values are gathered from the members' own records, and the series may have further members that aren't given here. A pair of members is compared in the methods that have both. The methods disagree on it if two put it in opposite orders, each by more than any stated margin, and it's otherwise too close to tell if one is within that margin. Signs are counted likewise. A percentage is null where the mean size is within the margin. Agreement between methods doesn't show that they're right.", "quantities": [{"quantity": "adsorption energy, in eV", "methods_and_checks": ["Plane-wave PAW DFT, with one adsorbate in a periodic slab's cell. A learned potential proposed the poses, r²SCAN+rVV10 relaxed the best, and the other functionals took its lowest structure, which they relaxed again on metals and left as it was elsewhere, so another form may be lower in them. Each value is for the lowest structure found in which the adsorbate stays whole, counted from the clean slab and the free adsorbate, and is negative for binding. A member that reacted in every start, or in effect in its lowest structure, is missing. Reactions weren't searched for and no barrier was calculated, so a member with no remark on a lower product may be only metastable too. Members can also differ in their cell, as each one's coverage shows, and unlike surfaces in their slab's thickness and in how fully they're ended."], "members": [{"member": "fluorinated α-Al₂O₃(0001), with 15.3 bridging F per nm²", "note": "0.7 per nm²; no bond to the surface; its class is unchecked against measurements", "r²SCAN+rVV10": -0.62, "rev-vdW-DF2": -0.55, "RPBE-D3": -0.65, "HSE06-D3": -0.79, "ωB97M-V": -0.68}, {"member": "fluorinated anatase TiO₂(101), with 5.2 terminal F and 5.2 bridging F per nm²", "note": "0.9 per nm²; no bond to the surface; its class is unchecked against measurements; its own record has a doubt", "r²SCAN+rVV10": -1.23, "rev-vdW-DF2": -1.11, "RPBE-D3": -1.21, "HSE06-D3": -1.01}, {"member": "fluorinated wurtzite ZnO(10-10), with 11.9 F per nm²", "note": "0.5 per nm²; Ru bonded to the surface's Zn at 2.56 Å, with 1 Zn–O bond of the slab opened; counted from a metastable form of the clean slab; its class is unchecked against measurements", "r²SCAN+rVV10": -1.72, "rev-vdW-DF2": -1.38, "RPBE-D3": -1.4, "HSE06-D3": -1.48, "ωB97M-V": -1.59}, {"member": "fluorinated β-Ga₂O₃(010), with 2.9 terminal F and 8.7 bridging F per nm²", "note": "0.7 per nm²; Ru bonded to the surface's Ga at 2.61 Å, with 2 Ga–F bonds of the slab opened; counted from a metastable form of the clean slab; its class is unchecked against measurements", "r²SCAN+rVV10": -1.9, "rev-vdW-DF2": -1.61, "RPBE-D3": -1.55, "HSE06-D3": -1.8, "ωB97M-V": -1.79}, {"member": "fluorinated bixbyite Y₂O₃(111), with 3.1 bridging F per nm²", "note": "0.5 per nm²; C bonded to the surface's Y at 3.04 Å; its class is unchecked against measurements", "r²SCAN+rVV10": -1.32, "rev-vdW-DF2": -1.1, "RPBE-D3": -1.21, "HSE06-D3": -1.58, "ωB97M-V": -1.37}, {"member": "fluorinated monoclinic ZrO₂(-111), with 18.0 F per nm²", "note": "0.8 per nm²; no bond to the surface; counted from a metastable form of the clean slab; its class is unchecked against measurements", "r²SCAN+rVV10": -0.78, "rev-vdW-DF2": -0.58, "RPBE-D3": -0.61, "HSE06-D3": -0.87, "ωB97M-V": -0.84}, {"member": "fluorinated bixbyite In₂O₃(111), with 3.4 bridging F per nm²", "note": "0.6 per nm²; C partly bonded to the surface's In at 2.85 Å; its class is unchecked against measurements", "r²SCAN+rVV10": -1.39, "rev-vdW-DF2": -1.11, "RPBE-D3": -1.08, "HSE06-D3": -1.43, "ωB97M-V": -1.41}, {"member": "fluorinated rutile SnO₂(110), with 4.7 terminal F and 4.7 bridging F per nm²", "note": "0.8 per nm²; no bond to the surface; on a denser k-mesh than usual; this state may have a partly filled band, so its energy may depend more than usual on the coverage; its class is unchecked against measurements; its own record has a doubt", "r²SCAN+rVV10": -1.78, "rev-vdW-DF2": -1.91, "RPBE-D3": -1.88}, {"member": "fluorinated monoclinic HfO₂(-111), with 18.3 F per nm²", "note": "0.8 per nm²; no bond to the surface, with 1 Hf–F bond of the slab opened; counted from a metastable form of the clean slab; its class is unchecked against measurements", "r²SCAN+rVV10": -0.77, "rev-vdW-DF2": -0.57, "RPBE-D3": -0.61, "HSE06-D3": -0.89, "ωB97M-V": -0.82}], "agreement": {"margin": 0.05, "all methods": {"on_each_member's_sign": {"agree": 9, "disagree": 0}, "on_each_pair's_order": {"agree": 27, "disagree": 4, "too_close_to_tell": 5}}, "rev-vdW-DF2 against r²SCAN+rVV10": {"on_each_member's_sign": {"agree": 9, "disagree": 0}, "on_each_pair's_order": {"agree": 29, "disagree": 1, "too_close_to_tell": 6}, "mean_difference": 0.177, "mean_absolute_difference_as_percent_of_the_mean_size": 16.1, "mean_absolute_difference_in_changes_between_members_as_percent_of_their_mean_size": 28.3}, "RPBE-D3 against r²SCAN+rVV10": {"on_each_member's_sign": {"agree": 9, "disagree": 0}, "on_each_pair's_order": {"agree": 29, "disagree": 3, "too_close_to_tell": 4}, "mean_difference": 0.146, "mean_absolute_difference_as_percent_of_the_mean_size": 13.6, "mean_absolute_difference_in_changes_between_members_as_percent_of_their_mean_size": 34.2}, "HSE06-D3 against r²SCAN+rVV10": {"on_each_member's_sign": {"agree": 8, "disagree": 0}, "on_each_pair's_order": {"agree": 24, "disagree": 2, "too_close_to_tell": 2}, "mean_difference": -0.015, "mean_absolute_difference_as_percent_of_the_mean_size": 12.7, "mean_absolute_difference_in_changes_between_members_as_percent_of_their_mean_size": 39.4}, "ωB97M-V against r²SCAN+rVV10": {"on_each_member's_sign": {"agree": 7, "disagree": 0}, "on_each_pair's_order": {"agree": 19, "disagree": 0, "too_close_to_tell": 2}, "mean_difference": 0.0, "mean_absolute_difference_as_percent_of_the_mean_size": 5.6, "mean_absolute_difference_in_changes_between_members_as_percent_of_their_mean_size": 14.8}}}]}